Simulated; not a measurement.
{"formula": "SrLa4Te6", "space_group": "Cmcm", "property": "plasma frequency and Fermi velocity", "method": {"name": "r²SCAN+rVV10", "program": "The DFT code and BoltzTraP2 26.3.1", "known_error": "In our tests on 28 metals, its plasma frequencies missed the measured ones by 13% in the median and were mostly too high, most of all in the magnets Fe and FeSn, at 1.7 and 2.6 times the measured."}, "notes": ["BoltzTraP2 interpolated the bands from 408 irreducible k-points. The sums over the Fermi surface are at 300 K, without spin–orbit coupling. The plasma frequency is Drude's, unscreened. All electrons are taken to have one mean free path λ, which isn't calculated. Correlations that make electrons heavier are left out."], "structure": {"cell": {"a": 4.552, "b": 15.012, "c": 23.332}, "sites": [["Sr", "4c", 0, 0.1606, 0.25], ["La", "8f", 0, 0.0895, 0.6294], ["La", "8f", 0, 0.3606, 0.5395], ["Te", "4a", 0, 0, 0], ["Te", "4c", 0, 0.8182, 0.25], ["Te", "8f", 0, 0.2704, 0.0893], ["Te", "8f", 0, 0.4498, 0.665]], "relaxed_in": "r²SCAN+rVV10", "starting_structure": "a guess, made by putting other elements into a known structure and scaling its cell"}, "values": {"plasma_frequency_eV": 2.1, "rms_fermi_velocity_1e5_m_per_s": 4.1, "resistivity_times_mean_free_path_1e-16_ohm_m2": 48.5, "lowest_plasma_frequency_eV": 0.4, "highest_plasma_frequency_eV": 2.62, "resistivity_times_mean_free_path_along_best_axis_1e-16_ohm_m2": 31.3, "resistivity_times_mean_free_path_along_worst_axis_1e-16_ohm_m2": 781}, "ground_state": {"method": "r²SCAN+rVV10", "program": "dft", "energy_above_hull_meV_per_atom": 45, "magnetic_order": "none"}, "notes_on_the_results": {"notes": ["The plasma frequency is 2.62 eV along b, 2.49 along a and 0.40 along c, with a root mean square of 2.10. On their own k-mesh, these sums have 0.36 states per eV and atom at the Fermi level.", "The resistivity times λ is 31.3 × 10⁻¹⁶ Ω m² along b, 35.0 along a and 781 along c, with a harmonic mean of 48.5."]}, "run_times": {"this_property": ["r²SCAN+rVV10 single point with band energies, 7 runs (22 atoms, 54 k-points): from 30 s (bands at 32 k-points) to 4.3 min (bands at 320 k-points) on 16 vCPUs (Intel Xeon), summing to 15 min.", "BoltzTraP2, band interpolation and Boltzmann transport, 4 runs (22 atoms, 8 bands): from 2 s (32 irreducible k-points) to 2 s (408 irreducible k-points) on 4 vCPUs (AMD EPYC), summing to 8 s.", "Together these used 4.1 vCPU-hours."]}}